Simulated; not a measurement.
{"series": "Wet etching by H₃O⁺ (hydrolysis), with 2 further water molecules: MO₂(OH)–OMO₂OH", "what_changes": "the element M", "about": "These values are gathered from the members' own records, and the series may have further members that aren't given here. A pair of members is compared in the methods that have both. The methods disagree on it if two put it in opposite orders, each by more than any stated margin, and it's otherwise too close to tell if one is within that margin. Signs are counted likewise. A percentage is null where the mean size is within the margin. Agreement between methods doesn't show that they're right.", "quantities": [{"quantity": "the free-energy barrier at 25 °C, in kJ/mol, as the largest rise from the separate reactants, their complex or an intermediate", "methods_and_checks": ["Each cluster is a free molecule, whose name gives the bond that breaks after a dash, or as atoms 1 and 2 of its SMILES, and one step's rate isn't a film's etch rate. The functionals' values are def2-TZVPD single points by PySCF 2.15.1, in SMD water unless another continuum is named, on B3LYP-D4's structures, which a learned potential proposed, and with B3LYP-D4's vibrations. Any CCSD(T) is Psi4 1.11's DLPNO, with MP2's correction to the basis limit and ωB97M-V's solvation. The separate reactants are the cluster alone, and the etchant with its waters, each at 1 mol/L but for water, which is pure. Every method's barrier is along the path whose top is the lowest found by ωB97M-V, though it may start from a minimum beside that path, and every method's highest free energy is on that same path, which needn't be the lowest by the other methods. These calculations missed their check against measurements. ωB97M-V's barriers are 13 kJ/mol (17%) off on average for molecules in water, and order 49 of 53 clearly different pairs rightly, but its differences are about as far off as the measured ones are large. Against films' etch rates it's 27 kJ/mol (30%) off for Si, Ge and their compounds, and 44 (54%) too low for metals' oxides. It orders only 24 of 35 clear pairs of films rightly, and wrongly makes nitride faster than silica in dilute HF, and Ge slower than Si in H₂O₂.", "A metal starts with at most four neighbours here, fewer than it has in many solids, and so may react far more easily than its film. Its levels include its uptake of water, which is taken to be fast, so they aren't like for like with a nonmetal's. It can take up only the case's own few waters, which it shares with any second metal, so it may still have too few.", "Water's own path also runs in such a bath, so a barrier above water's doesn't mean that this etchant slows the step."], "members": [{"member": "MoO₂(OH)–OMoO₂OH", "note": "Hydrolysis.", "ωB97M-V": 47.5, "PBE0-D3(BJ)": 63.6, "r²SCAN-D4": 44.5, "LC-ωPBE-D3(BJ)": 49.7, "ωB97M-V in C-PCM": 33.1}, {"member": "WO₂(OH)–OWO₂OH", "note": "Hydrolysis. Its record lists a doubt.", "ωB97M-V": 27.0, "PBE0-D3(BJ)": 31.6, "r²SCAN-D4": 31.3, "LC-ωPBE-D3(BJ)": 28.7, "ωB97M-V in C-PCM": 44.0}], "agreement": {"margin": 4.0, "all methods": {"on_each_member's_sign": {"agree": 2, "disagree": 0}, "on_each_pair's_order": {"agree": 0, "disagree": 1}}, "PBE0-D3(BJ) against ωB97M-V": {"on_each_member's_sign": {"agree": 2, "disagree": 0}, "on_each_pair's_order": {"agree": 1, "disagree": 0}, "mean_difference": 10.4, "mean_absolute_difference_as_percent_of_the_mean_size": 27.8, "mean_absolute_difference_in_changes_between_members_as_percent_of_their_mean_size": 56.1}, "r²SCAN-D4 against ωB97M-V": {"on_each_member's_sign": {"agree": 2, "disagree": 0}, "on_each_pair's_order": {"agree": 1, "disagree": 0}, "mean_difference": 0.65, "mean_absolute_difference_as_percent_of_the_mean_size": 9.8, "mean_absolute_difference_in_changes_between_members_as_percent_of_their_mean_size": 35.6}, "LC-ωPBE-D3(BJ) against ωB97M-V": {"on_each_member's_sign": {"agree": 2, "disagree": 0}, "on_each_pair's_order": {"agree": 1, "disagree": 0}, "mean_difference": 1.95, "mean_absolute_difference_as_percent_of_the_mean_size": 5.2, "mean_absolute_difference_in_changes_between_members_as_percent_of_their_mean_size": 2.4}, "ωB97M-V in C-PCM against ωB97M-V": {"on_each_member's_sign": {"agree": 2, "disagree": 0}, "on_each_pair's_order": {"agree": 0, "disagree": 1}, "mean_difference": 1.3, "mean_absolute_difference_as_percent_of_the_mean_size": 42.1, "mean_absolute_difference_in_changes_between_members_as_percent_of_their_mean_size": 153.2}}}, {"quantity": "the path's highest free energy above the separate reactants at 25 °C, in kJ/mol", "methods_and_checks": ["Each cluster is a free molecule, whose name gives the bond that breaks after a dash, or as atoms 1 and 2 of its SMILES, and one step's rate isn't a film's etch rate. The functionals' values are def2-TZVPD single points by PySCF 2.15.1, in SMD water unless another continuum is named, on B3LYP-D4's structures, which a learned potential proposed, and with B3LYP-D4's vibrations. Any CCSD(T) is Psi4 1.11's DLPNO, with MP2's correction to the basis limit and ωB97M-V's solvation. The separate reactants are the cluster alone, and the etchant with its waters, each at 1 mol/L but for water, which is pure. Every method's barrier is along the path whose top is the lowest found by ωB97M-V, though it may start from a minimum beside that path, and every method's highest free energy is on that same path, which needn't be the lowest by the other methods. These calculations missed their check against measurements. ωB97M-V's barriers are 13 kJ/mol (17%) off on average for molecules in water, and order 49 of 53 clearly different pairs rightly, but its differences are about as far off as the measured ones are large. Against films' etch rates it's 27 kJ/mol (30%) off for Si, Ge and their compounds, and 44 (54%) too low for metals' oxides. It orders only 24 of 35 clear pairs of films rightly, and wrongly makes nitride faster than silica in dilute HF, and Ge slower than Si in H₂O₂.", "A metal starts with at most four neighbours here, fewer than it has in many solids, and so may react far more easily than its film. Its levels include its uptake of water, which is taken to be fast, so they aren't like for like with a nonmetal's. It can take up only the case's own few waters, which it shares with any second metal, so it may still have too few.", "Water's own path also runs in such a bath, so a barrier above water's doesn't mean that this etchant slows the step."], "members": [{"member": "MoO₂(OH)–OMoO₂OH", "ωB97M-V": 47.5, "PBE0-D3(BJ)": 63.6, "r²SCAN-D4": 44.5, "LC-ωPBE-D3(BJ)": 49.7, "ωB97M-V in C-PCM": 33.1}, {"member": "WO₂(OH)–OWO₂OH", "ωB97M-V": 15.9, "PBE0-D3(BJ)": 31.6, "r²SCAN-D4": 21.3, "LC-ωPBE-D3(BJ)": 19.6, "ωB97M-V in C-PCM": 10.1}], "agreement": {"margin": 4.0, "all methods": {"on_each_member's_sign": {"agree": 2, "disagree": 0}, "on_each_pair's_order": {"agree": 1, "disagree": 0}}, "PBE0-D3(BJ) against ωB97M-V": {"on_each_member's_sign": {"agree": 2, "disagree": 0}, "on_each_pair's_order": {"agree": 1, "disagree": 0}, "mean_difference": 15.9, "mean_absolute_difference_as_percent_of_the_mean_size": 50.2, "mean_absolute_difference_in_changes_between_members_as_percent_of_their_mean_size": 1.3}, "r²SCAN-D4 against ωB97M-V": {"on_each_member's_sign": {"agree": 2, "disagree": 0}, "on_each_pair's_order": {"agree": 1, "disagree": 0}, "mean_difference": 1.2, "mean_absolute_difference_as_percent_of_the_mean_size": 13.2, "mean_absolute_difference_in_changes_between_members_as_percent_of_their_mean_size": 26.6}, "LC-ωPBE-D3(BJ) against ωB97M-V": {"on_each_member's_sign": {"agree": 2, "disagree": 0}, "on_each_pair's_order": {"agree": 1, "disagree": 0}, "mean_difference": 2.95, "mean_absolute_difference_as_percent_of_the_mean_size": 9.3, "mean_absolute_difference_in_changes_between_members_as_percent_of_their_mean_size": 4.7}, "ωB97M-V in C-PCM against ωB97M-V": {"on_each_member's_sign": {"agree": 2, "disagree": 0}, "on_each_pair's_order": {"agree": 1, "disagree": 0}, "mean_difference": -10.1, "mean_absolute_difference_as_percent_of_the_mean_size": 31.9, "mean_absolute_difference_in_changes_between_members_as_percent_of_their_mean_size": 27.2}}}]}